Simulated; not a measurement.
{"formula": "Mg4B6O12S", "space_group": "I-43m", "property": "lattice thermal conductivity", "of": {"temperature_K": 300}, "method": {"name": "the phonons' Boltzmann equation with three-phonon, four-phonon and isotope scattering, and wave-like tunnelling between branches, on forces from r²SCAN", "program": "The DFT code, phono3py 4.13 and FourPhonon 1.3, with our own scripts for the force constants", "known_error": "In our test of r²SCAN near 300 K on 44 crystals that are bonded in three dimensions, it lay typically 13% above single crystals' measured values and 50% above polycrystals', and one in ten was off by a factor of 2."}, "notes": ["The crystal is taken as perfectly ordered, and any mixing of its elements on one kind of site, as in a solid solution, would usually lower the conductivity, and greatly if their masses differ widely.", "The conductivity is a mean over directions, for the perfect lattice as it is at 0 K, whether or not that survives to this temperature.", "The force constants were fitted to the forces in 48 randomly displaced supercells, with Born charges found by perturbation theory with r²SCAN.", "The strongest bonds set the cubic forces' share, which says little of a loosely held atom.", "The carriers' medians are weighted by the heat that each mode carries, and that of the free path needn't be the product of the other two. These medians follow whichever modes still carry the heat, so more scattering can raise them.", "Branches are counted from the lowest at each wavevector.", "The phonons' mesh has 343 wavevectors, and a listed mode's share of the heat is that of all its equivalent wavevectors together. The modes nearest Γ also stand for the longer waves that the mesh misses, so their shares, and those of the lowest frequencies, depend on the mesh.", "Tunnelling between branches is in the conductivity, and is left out of the shares of the heat and of the medians.", "The grains' walls are taken to scatter every phonon.", "Wavevectors q are in the reciprocal axes of the conventional cell.", "The remaining notes are on the crystal's structure and ground state.", "The gap in r²SCAN is typically 20 to 30% too narrow, by our tests."], "values": {"conductivity_W_per_m_K": 18, "isotopically_pure_conductivity_W_per_m_K": 18, "conductivity_in_100_nm_grains_W_per_m_K": 8.9, "frequency_below_which_heat_is_carried_in_100_nm_grains_cm-1": {"50%": 141, "90%": 467}, "percent_of_heat_by_the_lowest_three_branches_in_100_nm_grains": 52, "lattice_thermal_diffusivity_mm2_per_s": 7.6, "isochoric_heat_capacity_MJ_per_m3_K": 2.33, "heat_carriers": {"median_free_path_nm": 130, "median_speed_km_per_s": 4.7, "median_lifetime_ps": 24, "percent_of_heat_capacity_that_carries_half_the_heat": 0.5}, "frequency_below_which_heat_is_carried_cm-1": {"50%": 85, "90%": 268}, "percent_of_heat_by_frequency_cm-1": {"0 to 50": 26, "50 to 100": 33, "100 to 150": 17, "150 to 200": 6, "200 to 250": 7, "250 to 300": 3, "300 to 350": 2, "350 to 400": 1, "400 to 450": 1, "450 to 500": 1, "over 500": 5}, "percent_of_heat_by_branch": {"1": 30, "2": 24, "3": 21, "4": 1, "5": 4, "6": 1, "7 to 69": 19}, "modes_that_carry_the_most_heat": [{"branch": 1, "at": "q = (1/7, 1/7, 0)", "equivalent_wavevectors": 12, "frequency_cm-1": 43, "speed_km_per_s": 4.8, "lifetime_ps": 100, "percent_of_heat": 15.6}, {"branch": 3, "at": "q = (1/7, 1/7, 0)", "equivalent_wavevectors": 12, "frequency_cm-1": 87, "speed_km_per_s": 9.5, "lifetime_ps": 24, "percent_of_heat": 14.6}, {"branch": 2, "at": "q = (1/7, 1/7, 0)", "equivalent_wavevectors": 12, "frequency_cm-1": 49, "speed_km_per_s": 5.3, "lifetime_ps": 57, "percent_of_heat": 10.6}, {"branch": 1, "at": "q = (2/7, 1/7, 1/7)", "equivalent_wavevectors": 24, "frequency_cm-1": 75, "speed_km_per_s": 4.4, "lifetime_ps": 28, "percent_of_heat": 5.5}, {"branch": 3, "at": "q = (2/7, 0, 0)", "equivalent_wavevectors": 6, "frequency_cm-1": 119, "speed_km_per_s": 9.2, "lifetime_ps": 20, "percent_of_heat": 4.5}, {"branch": 2, "at": "q = (2/7, 1/7, 1/7)", "equivalent_wavevectors": 24, "frequency_cm-1": 78, "speed_km_per_s": 4.7, "lifetime_ps": 19, "percent_of_heat": 4.2}, {"branch": 2, "at": "q = (3/7, 1/7, 0)", "equivalent_wavevectors": 24, "frequency_cm-1": 100, "speed_km_per_s": 4.4, "lifetime_ps": 13, "percent_of_heat": 2.2}, {"branch": 1, "at": "q = (2/7, 2/7, 0)", "equivalent_wavevectors": 12, "frequency_cm-1": 83, "speed_km_per_s": 4.2, "lifetime_ps": 25, "percent_of_heat": 2.1}], "heat_capacity_weighted_anharmonic_linewidth_percent_of_frequency": 0.98, "cubic_forces_at_classical_thermal_displacements_percent_of_harmonic": 12, "four_phonon_percent_of_heat_carrying_phonons_scattering": 4, "tunnelling_percent_of_conductivity": 3}, "structure": {"cell": {"a": 7.682}, "sites": [["Mg", "8c", 0.1803, 0.1803, 0.1803], ["B", "12d", 0.25, 0.5, 0], ["O", "24g", 0.1451, 0.1451, 0.4303], ["S", "2a", 0, 0, 0]], "relaxed_in": "r²SCAN", "starting_structure": "a guess, made by putting other elements into another crystal's structure, and relaxing or resizing it with learned potentials"}, "ground_state": {"method": "r²SCAN", "program": "dft", "energy_above_hull_meV_per_atom": 0, "magnetic_order": "none"}, "notes_on_the_results": {"notes": ["The conductivity would be 4% higher without four-phonon scattering, and unchanged in the relaxation-time approximation.", "Our own correction for the longest sound waves, which phono3py's mesh samples poorly, gives 20% of the conductivity.", "Tunnelling isn't calculated again for the mean values without four-phonon scattering, with one isotope of each element and in grains, but is held at 0.62 W/(m K).", "By the fitted force constants, the lowest optical mode at Γ is 142 cm⁻¹, with 54% of its kinetic energy on O and 39% on Mg; and the lowest mode of the waves that double the cell, at N, is 106 cm⁻¹, with 40% of its kinetic energy on O, 28% on Mg and 24% on S.", "A separate calculation of its harmonic spectrum, by frozen waves, found no imaginary mode at its own wavevectors."]}, "run_times": {"this_property": ["Drawing of randomly displaced supercells: 2 s on 4 vCPUs (Intel Xeon).", "r²SCAN single point, 44 runs: from 8 s (92 atoms, 4 k-points) to 21 s (115 atoms, 9 k-points) on 16 vCPUs (AMD EPYC), summing to 8.6 min.", "r²SCAN single point, 8 runs: from 13 s (69 atoms, 4 k-points) to 17 s (92 atoms, 2 k-points) on 4 vCPUs, summing to 2.0 min.", "r²SCAN DFPT permittivity and Born charges with their ground state (23 atoms, 4×4×4 k-mesh, further k-points of its own for the field's response): 9 s on 16 vCPUs (AMD EPYC).", "phono3py and FourPhonon, phonon Boltzmann transport with three-phonon scattering and randomly sampled four-phonon processes, after a fit of force constants to given forces (23 atoms, 343 three-phonon q-points): 1.8 min on 16 vCPUs (Intel Xeon).", "Together these used 2.9 vCPU-hours."]}}